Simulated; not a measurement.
{"title": "Ordered monolayers of R–SO₃H (R = octyl) on bare Ta(110)", "method": "Plane-wave PAW DFT in VASP 6.6.1, at 0 K with no vibrations. rev-vdW-DF2 relaxed the structures, and r²SCAN+rVV10, optB88-vdW and BEEF-vdW are single points on those. The three vdW-DFs use VASP's recommended PAW datasets at 500 eV, and r²SCAN+rVV10 harder ones at 600 eV. The single points have real-space projectors, a dipole correction and on a metal a finer mesh of k-points than the relaxations. Smearing is Gaussian, of 0.15 eV on a metal and otherwise 0.03, and energies are extrapolated to none. At each density, rigid molecules with extended chains were packed from random starts, the learned potential PET-MAD-S with D3 relaxed and varied the best of those, and DFT relaxed the lowest few. The free molecule is the lowest of up to four conformers, with its chain extended. Where a layer seemed to lie too high it had a further start, which was built from a like layer with another tail or on a like face, or came from a longer search on the potential.", "known_errors": "This kind of calculation missed our marks against measured monolayers, each of which was compared at its measured density, or else at the one with the lowest energy per molecule. For 33 layers the change of work function was off by 0.5 to 0.6 eV (69 to 87%, by the functional), mostly too negative, which is about as poor as guessing one value. Only 8 of those were measured from a clean face, and there rev-vdW-DF2 was off by 0.4 eV (56%). The tilts of 22 were off by 23° (109%), mostly too large. The thicknesses of 13 were off by 18%, and the densities of 18 by 19%, both mostly too small. The energies are unchecked. A second, harder search of 55 random layers found a packing over 0.1 eV lower for 3 of them, by up to 0.3 eV (16%). It moved their changes of work function, which depend strongly on the packing, by about 0.14 eV (12%) on average, and by up to 1.6 eV. Finer k-points moved 16 layers' energies by at most 0.02 eV (0.3% on average). The layer is a perfect crystal with at most three molecules in its cell, on a flat face. So small a cell can space the heads unevenly, which overstates a layer's crowding. A real layer has disordered chains, domains and pinholes, and may rebuild the face, as thiolates do on Cu, Ag and Au by binding adatoms. The search started from the stated form of the head, with acidic protons free to move, so another form may be lower. No barrier to forming the layer, or to its falling apart, was calculated. The energies leave out the entropy that a gas loses on binding, and any solvent, so they don't by themselves say which density forms. ", "face": {"name": "bare Ta(110)", "made": "The slab was cut from the bulk crystal, with 4 atomic layers. The lowest 2 are held at the bulk's places. It keeps the lattice constants of r²SCAN+rVV10, and was relaxed again in each layer's own cell."}, "molecule": {"formula": "C₈H₁₈O₃S", "smiles": "OS(=O)(=O)CCCCCCCC", "R": "octyl"}, "equation": "R–SO₃H → RSO₃* + ½ H₂", "notation": "* marks what is on the face, and a negative energy is downhill from the clean face and the gas. A tilt is from the face's normal, and the thickness runs from the clean face's highest atom to each molecule's highest, both other than H, and is averaged over the cell's molecules. The change of work function is that of the vacuum level over the face, against that under the slab.", "layers": [{"molecules_per_nm²": 5.21, "area_per_molecule_Å²": 19.2, "molecules_in_the_cell": 2, "k_points": "5×9", "energy_of_the_equation_per_molecule_eV": {"rev-vdW-DF2": -2.98, "r²SCAN+rVV10": -3.23, "optB88-vdW": -3.41, "BEEF-vdW": -2.44}, "energy_per_area_in_rev-vdW-DF2_eV_per_nm²": -15.5, "change_of_work_function_eV": {"rev-vdW-DF2": -2.68, "r²SCAN+rVV10": -2.9, "optB88-vdW": -2.65, "BEEF-vdW": -2.59}, "work_function_of_the_clean_slab_eV": {"rev-vdW-DF2": 5.02, "r²SCAN+rVV10": 5.0, "optB88-vdW": 4.99, "BEEF-vdW": 5.01}, "tilt_of_each_tail_degrees": [28, 18], "thickness_Å": 12.4, "gauche_bonds_within_the_cell's_tails": 0, "each_molecule's_bonds_to_the_face_Å": ["O–Ta 2.19, O–Ta 2.22", "O–Ta 2.20, O–Ta 2.23, O–Ta 2.24"], "packings_relaxed_with_the_potential": 80, "DFT's_other_packings_above_it_eV_per_molecule": [0.03, 0.06]}, {"molecules_per_nm²": 4.35, "area_per_molecule_Å²": 23.0, "molecules_in_the_cell": 1, "k_points": "8×10", "energy_of_the_equation_per_molecule_eV": {"rev-vdW-DF2": -3.07, "r²SCAN+rVV10": -3.3, "optB88-vdW": -3.45, "BEEF-vdW": -2.73}, "energy_per_area_in_rev-vdW-DF2_eV_per_nm²": -13.3, "change_of_work_function_eV": {"rev-vdW-DF2": -3.45, "r²SCAN+rVV10": -3.71, "optB88-vdW": -3.41, "BEEF-vdW": -3.22}, "work_function_of_the_clean_slab_eV": {"rev-vdW-DF2": 4.98, "r²SCAN+rVV10": 5.01, "optB88-vdW": 4.99, "BEEF-vdW": 5.01}, "tilt_of_each_tail_degrees": [36], "thickness_Å": 11.4, "gauche_bonds_within_the_cell's_tails": 0, "each_molecule's_bonds_to_the_face_Å": ["O–Ta 2.27, O–Ta 2.27, O–Ta 2.27"], "packings_relaxed_with_the_potential": 73, "DFT's_other_packings_above_it_eV_per_molecule": [0.01, 0.09]}, {"molecules_per_nm²": 3.72, "area_per_molecule_Å²": 26.8, "molecules_in_the_cell": 2, "k_points": "4×8", "energy_of_the_equation_per_molecule_eV": {"rev-vdW-DF2": -3.1, "r²SCAN+rVV10": -3.36, "optB88-vdW": -3.51, "BEEF-vdW": -2.73}, "energy_per_area_in_rev-vdW-DF2_eV_per_nm²": -11.5, "change_of_work_function_eV": {"rev-vdW-DF2": -2.73, "r²SCAN+rVV10": -2.93, "optB88-vdW": -2.7, "BEEF-vdW": -2.64}, "work_function_of_the_clean_slab_eV": {"rev-vdW-DF2": 5.06, "r²SCAN+rVV10": 5.01, "optB88-vdW": 4.99, "BEEF-vdW": 5.01}, "tilt_of_each_tail_degrees": [51, 52], "thickness_Å": 9.7, "gauche_bonds_within_the_cell's_tails": 0, "each_molecule's_bonds_to_the_face_Å": ["O–Ta 2.17, O–Ta 2.25, O–Ta 2.31", "O–Ta 2.15, O–Ta 2.18"], "packings_relaxed_with_the_potential": 78, "DFT's_other_packings_above_it_eV_per_molecule": [0.02, 0.04, 0.14]}], "between_the_densities": {"molecules_per_nm²_with_the_lowest_energy_per_molecule": {"rev-vdW-DF2": 3.72, "r²SCAN+rVV10": 3.72, "optB88-vdW": 3.72, "BEEF-vdW": 3.72}, "one_density_is_within_0.05_eV_of_the_lowest_in_every_method": true, "energy_of_each_added_molecule_eV": {"from 3.72 to 4.35 per nm²": {"rev-vdW-DF2": -2.9, "r²SCAN+rVV10": -3.0, "optB88-vdW": -3.1, "BEEF-vdW": -2.7}, "from 4.35 to 5.21 per nm²": {"rev-vdW-DF2": -2.5, "r²SCAN+rVV10": -2.9, "optB88-vdW": -3.2, "BEEF-vdW": -1.0}}, "note": "An added molecule's energy is a small difference between two layers, which magnifies their errors several times."}, "structure_of_one_layer": {"molecules_per_nm²": 4.35, "cell_Å": [[4.754, 2.689, 0.0], [-3.803, 2.689, 0.0], [0.0, 0.0, 42.0]], "atoms_Å": ["Ta 0.95 1.34 1.00 held", "Ta 1.90 2.69 3.33 held", "Ta -1.90 1.34 5.66", "Ta -0.95 2.69 8.00", "Ta 0.00 4.03 1.00 held", "Ta 0.00 0.00 3.33 held", "Ta 0.95 1.35 5.63", "Ta 1.90 2.68 8.00", "Ta -1.90 1.34 1.00 held", "Ta -0.95 2.69 3.33 held", "Ta 0.00 4.03 5.64", "Ta -0.01 0.02 7.94", "O -2.67 0.34 10.23", "S -2.51 1.78 10.61", "O -1.21 2.40 10.24", "O -3.67 2.60 10.20", "C -2.54 1.80 12.39", "C -3.84 1.23 12.96", "C -3.97 1.55 14.45", "C -5.26 1.03 15.07", "C -5.41 1.42 16.55", "C -6.70 0.91 17.19", "C -6.85 1.32 18.65", "C -8.14 0.79 19.29", "H -1.64 1.25 12.73", "H -2.41 2.87 12.65", "H -3.86 0.14 12.78", "H -4.69 1.65 12.40", "H -3.91 2.64 14.59", "H -3.10 1.13 15.00", "H -5.31 -0.07 14.97", "H -6.13 1.43 14.50", "H -5.36 2.52 16.64", "H -4.54 1.03 17.11", "H -7.57 1.28 16.61", "H -6.74 -0.19 17.11", "H -5.98 0.97 19.23", "H -6.83 2.43 18.72", "H -8.23 1.10 20.34", "H -9.03 1.15 18.75", "H -8.16 -0.31 19.27"]}, "run_times": ["rev-vdW-DF2 relaxation of a molecule in VASP, with the learned potential PET-MAD-S choosing the steps, 2 runs (30 atoms): 287 to 395 s each on 32 vCPUs (AMD EPYC).", "single points of a molecule in VASP, in rev-vdW-DF2, optB88-vdW, BEEF-vdW (30 atoms): 355 s on 32 vCPUs (AMD EPYC).", "single points of a molecule in VASP, in r²SCAN+rVV10 (30 atoms): 346 s on 32 vCPUs (AMD EPYC).", "rev-vdW-DF2 relaxation of a molecule in VASP, with the learned potential PET-MAD-S choosing the steps (2 atoms): 160 s on 8 vCPUs (AMD EPYC).", "single points of a molecule in VASP, in rev-vdW-DF2, optB88-vdW, BEEF-vdW (2 atoms): 206 s on 8 vCPUs (AMD EPYC).", "single points of a molecule in VASP, in r²SCAN+rVV10 (2 atoms): 183 s on 8 vCPUs (AMD EPYC).", "search over packings with the learned potential PET-MAD-S and D3, 2 runs (78 to 86 atoms): 518 to 562 s each on 32 vCPUs (AMD EPYC, Intel Xeon).", "rev-vdW-DF2 relaxation in VASP, with the learned potential PET-MAD-S choosing the steps, 7 runs (78 to 86 atoms): 1,221 to 2,630 s each on 32 vCPUs (AMD EPYC, Intel Xeon).", "rev-vdW-DF2 relaxation in VASP, with the learned potential PET-MAD-S choosing the steps, 12 runs (12 to 41 atoms): 560 to 5,989 s each on 16 vCPUs (AMD EPYC, Intel Xeon).", "single points in VASP, in rev-vdW-DF2, optB88-vdW, BEEF-vdW, 4 runs (78 to 86 atoms): 2,046 to 5,634 s each on 32 vCPUs (AMD EPYC, Intel Xeon).", "single points in VASP, in r²SCAN+rVV10, 6 runs (12 to 86 atoms): 2,722 to 7,709 s each on 32 vCPUs (AMD EPYC).", "single points in VASP, in rev-vdW-DF2, with spin, 2 runs (78 to 86 atoms): 1,270 to 1,633 s each on 32 vCPUs (AMD EPYC, Intel Xeon).", "single points in VASP, in rev-vdW-DF2, optB88-vdW, BEEF-vdW, 6 runs (12 to 41 atoms): 1,809 to 4,539 s each on 16 vCPUs (AMD EPYC).", "search over packings with the learned potential PET-MAD-S and D3 (41 atoms): 209 s on 16 vCPUs (Intel Xeon).", "single points in VASP, in rev-vdW-DF2, with spin (41 atoms): 1,030 s on 16 vCPUs (AMD EPYC)."]}